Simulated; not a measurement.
{"material": "Fm-3m Ni(100) on Pnma NdBO₃(101)", "family": "metals on semiconductors and insulators", "design": {"substrate": "NdBO3", "film": "Ni", "fit": 1}, "method": "One abrupt interface between two stoichiometric slabs in vacuum, at 0 K, with the film strained to the substrate. Indices are on the axes of each space group's standard setting. Each crystal was relaxed beforehand in r²SCAN+rVV10 in VASP. The learned potential PET-MAD ranked its faces and endings, and with D3 chose the arrangement, and but for magnetic metals and some other magnets set the film's thinning and inner displacements and each slab's far face, which DFT holds as they are. r²SCAN+rVV10 in our DFT code (PAW, 480 eV, dipole correction) relaxed up to 6 Å on each side of the interface, and the same atoms of each slab alone, for up to three pairs of endings. The values are those of the pair with the highest work of separation less the cost of its two cuts, which is the potential's less what the bare slabs gain in DFT. Band edges are those of the unstrained bulk crystals in HSE06, plus any spin–orbit shift from r²SCAN in VASP, lined up by the atoms' potentials in each slab's middle, and followed to the interface along any field there.", "check_against_measurements": {"summary": "The barriers were compared with published measurements on 249 pairs, whatever face was measured and with a pair's two barriers related by its measured gap, and were 0.45 eV off for electrons and 0.53 for holes (root mean square), with the largest misses on wide gaps. Their differences between two substrates under one metal beat predicting none, though for electrons only narrowly without the gaps of over 5 eV, but those between two metals on one substrate didn't: they were 0.44 eV off against 0.38, though 70% of those measured at 0.2 eV or more had the right sign. The works were compared with those of 62 pairs, mostly from liquid drops on ceramics or glass and then raised by 28% (the median by which the solid metals' calculated surface energies exceed their liquids' measured surface tensions), and were 0.76 J/m² too high on average, most of all on nitrides, SiC and diamond, and their differences were worse than predicting none (1.04 against 0.54 J/m²). The dipole is unchecked. Where two metals' barriers were calculated to differ by 0.65 eV or more, the measured difference was typically a third of that, so a ranking of metals is the calculation's, and may not hold in real contacts. The 25 electron barriers that were calculated at 0.6 eV or less, with 1.5 eV or more for holes, were 0.5 eV too low on average. About a fifth of the library was added after this comparison: most of its magnets, ordered alloys and semimetals, every crystal of over 24 atoms, and those with Pr, Nd or a noble gas. Eleven electron barriers with those metals, seven of them Cr's, were then 0.77 eV off, or 0.43 without Cr on BN, which was 2.2 eV too low. Three more were stopped unfinished.", "properties": {"electron barrier": {"bar": "missed, with an error in a change of substrate of 0.63 eV, against a bar of 0.40 and 1.31 for predicting no change", "least_change_taken_as_resolved": "0.65 eV"}, "hole barrier": {"bar": "missed, with an error in a change of substrate of 0.80 eV, against a bar of 0.40 and 1.71 for predicting no change", "least_change_taken_as_resolved": "0.8 eV"}}, "failed": {"a barrier's change between two metals on one substrate": "an error of 0.44 eV, against a bar of 0.40 and 0.38 for predicting no change", "work of separation": "an error in a change of 1.04 J/m², against a bar of 0.45 and 0.54 for predicting no change"}}, "known_limit": "Against measurements of liquid metals on crystals with a gap, this method's works of separation did worse than predicting no change. They are those of ideal, clean faces, and can be many times the measured ones, above all on diamond, SiC and nitrides.", "warnings": ["The 4f electrons of Nd are held in the core, as for a trivalent atom, by pslibrary's PAW files with an added f projector that was set by agreement with VASP.", "In real NdBO₃, 4f levels can lie inside this gap, which may then be narrower by half an eV or more, and neither code has them.", "Nothing tests how far the two crystals would react in time, or whether this interface could be grown. Other faces, endings or oxygen contents can give very different values."], "substrate": {"formula": "NdBO3", "space_group": "Pnma", "lattice_lengths_A": [5.695, 5.04, 8.076], "face": "(101)", "cells_in_the_ending": 1, "outer_planes_before_relaxing": "O₂, NdB at 0.4 Å, NdO₂ at 0.9 Å, BO at 1.2 Å", "on_the_relaxed_bare_face": "each element's outermost atom lies at a depth of 0.0 Å for O, 0.3 Å for B and 0.5 Å for Nd", "hse06_gap_eV": 6.42, "r2scan_rvv10_gap_without_spin_orbit_coupling_eV": 5.26, "spin_orbit_coupling_included": true, "bare_ionisation_energy_eV": 6.78, "bare_electron_affinity_eV": 0.36}, "film": {"formula": "Ni", "space_group": "Fm-3m", "lattice_lengths_A": [3.469, 3.469, 3.469], "face": "(100)", "cells_in_the_ending": 1, "outer_planes_before_relaxing": "Ni, Ni at 1.7 Å", "note": "The lattice lengths are the unstrained crystal's, and the bare levels the strained film's.", "bare_work_function_eV": 5.03}, "fit": "8 cells of Ni(100) on 1 of NdBO₃(101), with [011] along [010], in 49.8 Å² and 136 atoms; the film is strained by +2.7% and +0.7% in the plane and −1.9% along its normal", "values": {"electron_barrier_eV": 2.74, "hole_barrier_eV": 3.68, "work_of_separation_J_per_m2": 1.36, "shortest_distance_across_A": 1.98, "interface_dipole_eV": 1.93}, "standard_errors": {}, "definitions": {"electron_barrier_eV": "The substrate's conduction edge less the Fermi level.", "hole_barrier_eV": "The Fermi level less the substrate's valence edge.", "work_of_separation_J_per_m2": "The energy to part the interface into two relaxed slabs, with the film still strained.", "shortest_distance_across_A": "The shortest distance between an atom of the substrate and one of the film.", "interface_dipole_eV": "How far joining raises the film's levels against the substrate's, from where a common vacuum level puts them."}, "search": ["the learned potential PET-MAD, with D3's dispersion, relaxed 32 placings, and has a work of separation of 1.23 J/m² for this one", "NdBO₃ ends, before relaxing and in one cell of its face, in O₂, NdB at 0.4 Å, NdO₂ at 0.9 Å, BO at 1.2 Å", "the potential has no spin, and was given La in place of Nd", "in the search, ferromagnetic Ni kept its bulk's structure throughout"], "other_endings": [], "bonding": "shortest distance across 1.98 Å (Ni–O, the film's atom first); contacts within 1.17 times their covalent radii and 0.7 Å of both atoms' shortest: Ni–O 8.0 per nm² at 1.98–2.09 Å, Ni–Nd 8.0 per nm² at 2.82–3.41 Å", "structure": {"cell_A": [[5.04, 0.0, 0.0], [0.0, 9.882, 0.0], [0.0, 0.0, 43.2]], "symbols": "O O Nd B O O Nd O B O O B O Nd O O B Nd O O O O Nd B O O Nd O B O O B O Nd O O B Nd O O O O Nd B O O Nd O B O O B O Nd O O B Nd O O O O Nd B O O Nd O B O O B O Nd O O B Nd O O Ni Ni Ni Ni Ni Ni Ni Ni Ni Ni Ni Ni Ni Ni Ni Ni Ni Ni Ni Ni Ni Ni Ni Ni Ni Ni Ni Ni Ni Ni Ni Ni Ni Ni Ni Ni Ni Ni Ni Ni Ni Ni Ni Ni Ni Ni Ni Ni Ni Ni Ni Ni Ni Ni Ni Ni", "substrate_atoms": 80, "positions_from_the_learned_potential_A": [[4.99, 9.72, 6.59], [2.56, 9.73, 6.6], [1.26, 1.92, 7.11], [3.78, 0.34, 6.97], [0.08, 4.06, 7.45], [2.43, 4.04, 7.48], [1.26, 8.1, 7.74], [3.78, 1.48, 7.77], [1.26, 4.67, 7.75], [3.78, 7.42, 8.27], [1.26, 5.84, 8.5], [3.78, 8.42, 9.21], [1.26, 1.74, 9.42], [3.78, 5.14, 9.2], [4.96, 8.97, 9.63], [2.6, 8.98, 9.63], [1.26, 2.94, 10.11], [3.78, 1.34, 10.2], [0.08, 3.48, 10.52], [2.44, 3.48, 10.53], [4.96, 6.39, 11.33], [2.6, 6.39, 11.33], [1.26, 8.48, 11.69], [3.78, 6.93, 11.77], [0.08, 0.84, 12.23], [2.44, 0.84, 12.23], [1.26, 4.67, 12.52], [3.78, 8.09, 12.53], [1.26, 1.42, 12.61], [3.78, 4.05, 13.17], [1.26, 2.48, 13.47], [3.78, 5.11, 14.04], [1.26, 8.33, 14.11], [3.78, 1.86, 14.13], [4.96, 5.69, 14.42], [2.6, 5.69, 14.42], [1.26, 9.5, 14.82], [3.78, 7.92, 14.92], [0.08, 0.17, 15.24], [2.44, 0.17, 15.24], [4.96, 3.08, 16.06], [2.6, 3.08, 16.06], [1.26, 5.21, 16.38], [3.78, 3.63, 16.48], [0.08, 7.44, 16.88], [2.44, 7.44, 16.88], [1.26, 1.39, 17.17], [3.78, 4.8, 17.19], [1.26, 8.02, 17.26], [3.78, 0.77, 17.83], [1.26, 9.08, 18.13], [3.78, 1.83, 18.69], [1.26, 5.04, 18.77], [3.78, 8.46, 18.78], [4.96, 2.41, 19.07], [2.6, 2.41, 19.07], [1.26, 6.19, 19.55], [3.78, 4.66, 19.61], [0.09, 6.74, 20.0], [2.43, 6.73, 20.0], [4.97, 9.6, 20.85], [2.59, 9.6, 20.85], [1.26, 1.92, 21.03], [3.78, 0.31, 21.18], [0.08, 4.16, 21.65], [2.44, 4.15, 21.65], [1.26, 7.96, 22.16], [3.78, 1.55, 21.76], [1.26, 4.71, 22.06], [3.78, 7.33, 22.78], [1.26, 5.72, 22.99], [3.78, 8.15, 23.9], [1.26, 1.49, 23.45], [3.78, 5.05, 23.59], [4.97, 8.65, 24.35], [2.6, 8.66, 24.35], [1.26, 2.65, 24.18], [3.78, 1.08, 24.14], [0.07, 3.24, 24.5], [2.46, 3.24, 24.5], [2.53, 1.19, 36.61], [3.79, 9.84, 34.9], [2.53, 1.19, 33.2], [3.79, 9.84, 31.5], [2.53, 1.19, 29.8], [3.79, 9.84, 28.1], [2.53, 1.19, 26.4], [2.53, 8.61, 36.61], [3.79, 7.37, 34.9], [2.53, 8.61, 33.2], [3.79, 7.37, 31.5], [2.53, 8.61, 29.8], [3.79, 7.37, 28.1], [2.53, 8.61, 26.4], [2.53, 6.13, 36.61], [3.79, 4.9, 34.9], [2.53, 6.13, 33.2], [3.79, 4.9, 31.5], [2.53, 6.13, 29.8], [3.79, 4.9, 28.1], [2.53, 6.13, 26.4], [2.53, 3.66, 36.61], [3.79, 2.43, 34.9], [2.53, 3.66, 33.2], [3.79, 2.43, 31.5], [2.53, 3.66, 29.8], [3.79, 2.43, 28.1], [2.53, 3.66, 26.4], [0.01, 1.19, 36.61], [1.27, 9.84, 34.9], [0.01, 1.19, 33.2], [1.27, 9.84, 31.5], [0.01, 1.19, 29.8], [1.27, 9.84, 28.1], [0.01, 1.19, 26.4], [0.01, 8.61, 36.61], [1.27, 7.37, 34.9], [0.01, 8.61, 33.2], [1.27, 7.37, 31.5], [0.01, 8.61, 29.8], [1.27, 7.37, 28.1], [0.01, 8.61, 26.4], [0.01, 6.13, 36.61], [1.27, 4.9, 34.9], [0.01, 6.13, 33.2], [1.27, 4.9, 31.5], [0.01, 6.13, 29.8], [1.27, 4.9, 28.1], [0.01, 6.13, 26.4], [0.01, 3.66, 36.61], [1.27, 2.43, 34.9], [0.01, 3.66, 33.2], [1.27, 2.43, 31.5], [0.01, 3.66, 29.8], [1.27, 2.43, 28.1], [0.01, 3.66, 26.4]], "relaxed_positions_A": [[4.99, 9.72, 6.59], [2.56, 9.73, 6.6], [1.26, 1.92, 7.11], [3.78, 0.34, 6.97], [0.08, 4.06, 7.45], [2.43, 4.04, 7.48], [1.26, 8.1, 7.74], [3.78, 1.48, 7.77], [1.26, 4.67, 7.75], [3.78, 7.42, 8.27], [1.26, 5.84, 8.5], [3.78, 8.42, 9.21], [1.26, 1.74, 9.42], [3.78, 5.14, 9.2], [4.96, 8.97, 9.63], [2.6, 8.98, 9.63], [1.26, 2.94, 10.11], [3.78, 1.34, 10.2], [0.08, 3.48, 10.52], [2.44, 3.48, 10.53], [4.96, 6.39, 11.33], [2.6, 6.39, 11.33], [1.26, 8.48, 11.69], [3.78, 6.93, 11.77], [0.08, 0.84, 12.23], [2.44, 0.84, 12.23], [1.26, 4.67, 12.52], [3.78, 8.09, 12.53], [1.26, 1.42, 12.61], [3.78, 4.05, 13.17], [1.26, 2.48, 13.47], [3.78, 5.11, 14.04], [1.26, 8.33, 14.11], [3.78, 1.86, 14.13], [4.96, 5.69, 14.42], [2.6, 5.69, 14.42], [1.26, 9.5, 14.82], [3.78, 7.92, 14.92], [0.08, 0.17, 15.24], [2.44, 0.17, 15.24], [4.96, 3.08, 16.06], [2.6, 3.08, 16.06], [1.26, 5.21, 16.38], [3.78, 3.63, 16.48], [0.08, 7.44, 16.88], [2.44, 7.44, 16.88], [1.26, 1.39, 17.17], [3.78, 4.8, 17.19], [1.26, 8.02, 17.26], [3.78, 0.77, 17.83], [1.26, 9.08, 18.13], [3.78, 1.83, 18.69], [1.26, 5.04, 18.77], [3.78, 8.46, 18.78], [4.96, 2.41, 19.07], [2.6, 2.41, 19.07], [1.26, 6.2, 19.51], [3.78, 4.66, 19.58], [0.07, 6.75, 19.94], [2.45, 6.75, 19.94], [4.97, 9.6, 20.81], [2.59, 9.6, 20.81], [1.26, 1.88, 21.01], [3.78, 0.29, 21.16], [0.08, 4.13, 21.56], [2.44, 4.12, 21.56], [1.26, 7.94, 22.08], [3.78, 1.52, 21.77], [1.26, 4.69, 21.98], [3.78, 7.25, 22.68], [1.26, 5.7, 22.9], [3.78, 8.2, 23.67], [1.26, 1.51, 23.37], [3.78, 5.01, 23.45], [4.97, 8.78, 24.06], [2.6, 8.78, 24.06], [1.26, 2.67, 24.08], [3.78, 1.13, 24.12], [0.06, 3.25, 24.4], [2.47, 3.25, 24.4], [2.53, 1.21, 36.57], [3.78, 9.86, 34.87], [2.53, 1.21, 33.16], [3.78, 9.86, 31.46], [2.52, 1.2, 29.76], [3.78, 9.77, 28.06], [2.51, 1.2, 26.64], [2.53, 8.62, 36.57], [3.78, 7.38, 34.87], [2.53, 8.62, 33.16], [3.78, 7.38, 31.46], [2.53, 8.6, 29.77], [3.78, 7.4, 27.98], [2.48, 8.65, 26.14], [2.53, 6.15, 36.57], [3.78, 4.91, 34.87], [2.53, 6.15, 33.16], [3.78, 4.91, 31.46], [2.52, 6.16, 29.75], [3.78, 4.92, 28.05], [2.54, 6.14, 26.41], [2.53, 3.68, 36.57], [3.78, 2.44, 34.87], [2.53, 3.68, 33.16], [3.78, 2.44, 31.46], [2.52, 3.7, 29.79], [3.78, 2.5, 28.12], [2.55, 3.68, 26.33], [0.01, 1.21, 36.57], [1.27, 9.86, 34.87], [0.01, 1.21, 33.16], [1.27, 9.86, 31.46], [0.01, 1.2, 29.76], [1.26, 9.76, 28.08], [0.02, 1.2, 26.64], [0.01, 8.62, 36.57], [1.27, 7.38, 34.87], [0.01, 8.62, 33.16], [1.27, 7.38, 31.46], [0.0, 8.6, 29.77], [1.27, 7.4, 27.98], [0.05, 8.65, 26.14], [0.01, 6.15, 36.57], [1.27, 4.91, 34.87], [0.01, 6.15, 33.16], [1.27, 4.91, 31.46], [0.01, 6.16, 29.75], [1.26, 4.92, 28.04], [-0.01, 6.14, 26.41], [0.01, 3.68, 36.57], [1.27, 2.44, 34.87], [0.01, 3.68, 33.16], [1.27, 2.44, 31.46], [0.01, 3.7, 29.79], [1.26, 2.51, 28.12], [-0.02, 3.68, 26.33]], "largest_force_eV_per_A": 0.04}, "run_times": ["structure search with the learned potential PET-MAD and D3 (136 atoms): 251 s on 16 vCPUs (Intel Xeon).", "r²SCAN+rVV10 potentials and edges of a bulk crystal in our DFT code (20 atoms): 11 s on 16 vCPUs (Intel Xeon).", "HSE06 band edges of a bulk crystal in our DFT code (20 atoms): 146 s on 16 vCPUs (AMD EPYC).", "r²SCAN+rVV10 relaxation of a slab in our DFT code, 3 runs (56 to 136 atoms): 94 to 2,373 s each on 16 vCPUs (Intel Xeon).", "r²SCAN+rVV10 single point of a slab in our DFT code (136 atoms): 545 s on 60 vCPUs (Intel Xeon).", "r²SCAN+rVV10 single point of a slab in our DFT code, 2 runs (56 to 80 atoms): 40 to 91 s each on 16 vCPUs (Intel Xeon)."]}